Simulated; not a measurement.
{"formula": "Cs3Ga4Al5", "space_group": "I-4m2", "property": "orbital make-up of the electronic states", "method": {"name": "r²SCAN, with Löwdin's projections of the states", "program": "our DFT code", "known_error": "In our tests on 61 crystals, our DFT code and VASP agreed within 0.05 eV on a centre and 1 point on a share nine times in ten, but another choice of orbitals often changes a share by 10 to 60% of itself, and typically moves a centre by 0.1 eV, or by 0.3 for an early metal's d and 0.7 for a metal's p."}, "notes": ["Our DFT code projects the states on free atoms' orbitals, made orthogonal by Löwdin's method, and our own script averages over energy, so counts and shares are approximate.", "A shell's centre is the mean energy of the middle 80% of its filled states, over all its element's atoms, and its marks are the means around their 10% and 90% points. Its count includes its share of the bonds, so a formally empty shell has one too.", "Energies are from the valence-band top, and states are counted down to −17 eV. A shell may have gaps between its marks, so its centre is a mean and needn't be a level. Weight in a distant band can pull a mark far out, and the centre too.", "The shares of the highest filled and the lowest empty state are means over any states that are degenerate with them. Those within 0.3 eV can differ, since a flatter band nearby can outweigh that state.", "The rest of the states lies in shells that aren't named, such as most elements' outer s, or in no orbital, as between the atoms. Most metals' empty p shells aren't projected on, so their neighbours' counts and shares take in part of that weight.", "The empty d shell of Cs isn't projected on, so the other atoms' shares take in part of that weight.", "These states are calculated without spin–orbit coupling, which would split Cs 5p."], "caution": "The crystal's structure or ground state is in some doubt; see the notes after the results.", "structure": {"cell": {"a": 6.469, "c": 15.398}, "sites": [["Cs", "2a", 0, 0, 0], ["Cs", "4f", 0, 0.5, 0.1259], ["Ga", "8i", 0.3097, 0, 0.3887], ["Al", "2b", 0, 0, 0.5], ["Al", "8i", 0.2137, 0, 0.2229]], "relaxed_in": "r²SCAN", "starting_structure": "a guess, made by putting other elements into another crystal's structure, and relaxing or resizing it with learned potentials"}, "values": {"filled_shells": {"Cs 5p": {"electrons_per_atom": 5.9, "centre_eV": -9.92, "lower_mark_eV": -10.6, "upper_mark_eV": -8.9}, "Ga 4s": {"electrons_per_atom": 1.1, "centre_eV": -6.08, "lower_mark_eV": -9.3, "upper_mark_eV": -2.9}, "Ga 4p": {"electrons_per_atom": 2.3, "centre_eV": -2.61, "lower_mark_eV": -7.5, "upper_mark_eV": -0.5}, "Al 3p": {"electrons_per_atom": 2.2, "centre_eV": -2.8, "lower_mark_eV": -8.1, "upper_mark_eV": -0.8}}, "shares_within_0.3_eV_of_the_valence_band_top_percent": {"Ga 4p": 58, "Al 3p": 28, "Ga 4s": 2, "the rest": 12}, "shares_within_0.3_eV_of_the_conduction_band_bottom_percent": {"Ga 4p": 67, "Al 3p": 12, "Ga 4s": 3, "the rest": 18}, "shares_of_the_highest_filled_state_percent": {"Ga 4p": 60, "Al 3p": 34, "Ga 4s": 1, "the rest": 5}, "shares_of_the_lowest_empty_state_percent": {"Ga 4p": 79, "Al 3p": 6, "the rest": 16}}, "ground_state": {"method": "r²SCAN", "program": "our DFT code", "energy_above_hull_meV_per_atom": 0, "magnetic_order": "none"}, "notes_on_the_results": {"notes": ["The highest energy at which Cs 5p holds most of the states is −9.21 eV, with no empty range between that and the next filled states.", "The remaining notes are on the crystal's structure and ground state.", "In r²SCAN, a gap as narrow as this crystal's is often half the real one, or less."]}, "run_times": {"this_property": ["Our DFT code, r²SCAN single point with density of states (12 atoms, 5×5×5 k-mesh, 10×10×10 k-mesh for the density of states): 43 s on 16 vCPUs (Intel Xeon)."]}}